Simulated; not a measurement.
{"series": "N₂ molecules in amorphous InGaZnO₄ of low density (5.53 g/cm³)", "what_changes": "the site", "about": "These values are gathered from the members' own records, and the series may have further members that aren't given here. A pair of members is compared in the methods that have both. The methods disagree on it if two put it in opposite orders, each by more than any stated margin, and it's otherwise too close to tell if one is within that margin. Signs are counted likewise. A percentage is null where the mean size is within the margin. Agreement between methods doesn't show that they're right.", "quantities": [{"quantity": "the barrier of the lowest hop found at charge 0 (N₂ moves to another place), in eV", "methods_and_checks": ["Plane-wave PAW DFT in our DFT code, in periodic amorphous cells of about 72 metal atoms that a learned potential quenched and r²SCAN relaxed. r²SCAN found the structures, and the hybrids are single points there. DD-PBE0 has 1/ε∞ of exact exchange, and HISS is a double range-separated hybrid. Each site is an O that was chosen beside its cell's widest void. \"HSE06, relaxed\" is no single point, but has each structure converged again in HSE06. At each charge DFT relaxed starting structures about the site. Where a first round of those gave a form of the wanted sort, with an even number of electrons, a learned potential proposed more. The lowest form of that sort was taken, which needn't be the lowest in the cell. Where hops were searched, it then settled, step by step, into any lower minimum that it reaches with its charge kept, either over less than 0.2 eV or, if that minimum is no hop away, by a way no higher than its lowest hop. The film wasn't annealed about it. Only whole, neutral N₂ was searched. The first starts lay within about 3.5 Å of the chosen O, and were followed wherever they relaxed to. No dispersion correction was added, which would lower a molecule's energy in the film. Its turning and rattling are treated as harmonic vibrations, which is crude in a wide void. A hop moves the defect by over 1.5 Å, or changes which anions are bonded to each other. It keeps its charge all the way, and in r²SCAN has a barrier back of at least 0.15 eV. Ways on which the charge leaves for a band weren't aimed at, and don't count. A hop may only cross the void that it's in, and leaving that can take several times as much, so the lowest doesn't show how mobile it is. It starts beside its cell's widest void, so the barriers to leaving that are probably higher than those between narrower places. A hop's barrier is r²SCAN's highest saddle over the start, with no zero-point energy or correction for images. Where it has several, those within 0.1 eV of that one were tested too, and some lower ones, as where its prefactor is large. Its rate adds the waiting time over any of them that lengthens the wait by a quarter or more in some method. An untested one may still be the slowest. A rate is along that one way, and counts no time in any minimum but the start. A hop's end may fall further. A single hop may be undone, so these aren't the activation energies of diffusion. A hop is a site's lowest of its sort in r²SCAN, even where the defect would sooner ionise. A site has no value where none of that sort was converged, and may have none where its search suggests a lower one, so those that have one needn't be typical. Nor has it one in a method in which the hop is shallow, with a filled level at its start or a counted saddle over the conduction edge or within 0.3 eV of it. Of a site's hops that end with the same sort of bonds among anions, only the lowest counts, and none does where a lower way was left unjoined. At 14 sites of seven such defects in two compositions, r²SCAN's search was repeated with about twice the starts and paths. Two, of F and Cl in an O's place, found lower starts and hadn't ended. Of the others' 14 lowest barriers, eight stayed within 0.05 eV, and six fell, by 3 to 23%, so a lower hop is often missed. Converged again in cells four times as large, in r²SCAN at the lower cutoff, 13 barriers moved by 0.06 eV (root mean square; 4% of their mean), and one of them by about 20%. Another, which moves 26 atoms, didn't converge there. At the same structures, 94 r²SCAN barriers, none of them O₂'s, differed in VASP by 0.05 eV (root mean square; 4% of their mean), and the oxide ion's by 9%. Against the RPA at the same structures, 131 barriers of F, Cl, N₂ and the oxide ion differed by 8% in r²SCAN, 4% in HSE06, 5% in DD-PBE0 and 14% in HISS (root mean squares, over their mean of 1.3 eV). These defects' prefactors weren't tested, and nor was the harmonic approximation. We know of no measured barrier or rate that is surely this defect's, so these values are unchecked."], "members": [{"member": "cell 1, site 157", "r²SCAN": 2.03, "HSE06": 2.2, "DD-PBE0": 2.17, "HISS": 2.16, "HSE06, relaxed": 2.21}, {"member": "cell 2, site 116", "r²SCAN": 1.3, "HSE06": 1.29, "DD-PBE0": 1.29, "HISS": 1.31, "HSE06, relaxed": 1.3}, {"member": "cell 3, site 116", "r²SCAN": 3.37, "HSE06": 3.75, "DD-PBE0": 3.77, "HISS": 4.01, "HSE06, relaxed": 3.76}, {"member": "cell 5, site 94", "r²SCAN": 0.8, "HSE06": 0.81, "DD-PBE0": 0.81, "HISS": 0.83, "HSE06, relaxed": 0.81}, {"member": "cell 6, site 97", "r²SCAN": 1.48, "HSE06": 1.7, "DD-PBE0": 1.68, "HISS": 1.65, "HSE06, relaxed": 1.69}, {"member": "cell 7, site 113", "r²SCAN": 2.31, "HSE06": 2.58, "DD-PBE0": 2.63, "HISS": 2.78, "HSE06, relaxed": 2.59}, {"member": "cell 8, site 126", "r²SCAN": 0.63, "HSE06": 0.63, "DD-PBE0": 0.62, "HISS": 0.6, "HSE06, relaxed": 0.63}], "agreement": {"margin": 0.05, "all methods": {"on_each_member's_sign": {"agree": 7, "disagree": 0}, "on_each_pair's_order": {"agree": 21, "disagree": 0}}, "HSE06 against r²SCAN": {"on_each_member's_sign": {"agree": 7, "disagree": 0}, "on_each_pair's_order": {"agree": 21, "disagree": 0}, "mean_difference": 0.149, "mean_absolute_difference_as_percent_of_the_mean_size": 8.9, "mean_absolute_difference_in_changes_between_members_as_percent_of_their_mean_size": 16.0}, "DD-PBE0 against r²SCAN": {"on_each_member's_sign": {"agree": 7, "disagree": 0}, "on_each_pair's_order": {"agree": 21, "disagree": 0}, "mean_difference": 0.15, "mean_absolute_difference_as_percent_of_the_mean_size": 9.1, "mean_absolute_difference_in_changes_between_members_as_percent_of_their_mean_size": 17.4}, "HISS against r²SCAN": {"on_each_member's_sign": {"agree": 7, "disagree": 0}, "on_each_pair's_order": {"agree": 21, "disagree": 0}, "mean_difference": 0.203, "mean_absolute_difference_as_percent_of_the_mean_size": 12.4, "mean_absolute_difference_in_changes_between_members_as_percent_of_their_mean_size": 25.6}, "HSE06, relaxed against r²SCAN": {"on_each_member's_sign": {"agree": 7, "disagree": 0}, "on_each_pair's_order": {"agree": 21, "disagree": 0}, "mean_difference": 0.153, "mean_absolute_difference_as_percent_of_the_mean_size": 9.0, "mean_absolute_difference_in_changes_between_members_as_percent_of_their_mean_size": 16.1}}}, {"quantity": "the formation energy at charge 0, in eV", "methods_and_checks": ["Plane-wave PAW DFT in our DFT code, in periodic amorphous cells of about 72 metal atoms that a learned potential quenched and r²SCAN relaxed. r²SCAN found the structures, and the hybrids are single points there. DD-PBE0 has 1/ε∞ of exact exchange, and HISS is a double range-separated hybrid. Each site is an O that was chosen beside its cell's widest void. \"HSE06, relaxed\" is no single point, but has each structure converged again in HSE06. At each charge DFT relaxed starting structures about the site. Where a first round of those gave a form of the wanted sort, with an even number of electrons, a learned potential proposed more. The lowest form of that sort was taken, which needn't be the lowest in the cell. Where hops were searched, it then settled, step by step, into any lower minimum that it reaches with its charge kept, either over less than 0.2 eV or, if that minimum is no hop away, by a way no higher than its lowest hop. The film wasn't annealed about it. Only whole, neutral N₂ was searched. The first starts lay within about 3.5 Å of the chosen O, and were followed wherever they relaxed to. No dispersion correction was added, which would lower a molecule's energy in the film. Its turning and rattling are treated as harmonic vibrations, which is crude in a wide void. A formation energy counts from the free molecule at rest. A site that has no such form, as one that traps nothing, has no value. At 30 sites of ten such defects in three compositions, r²SCAN's search was repeated with up to twice the starts and other random shakes. Of their 55 forms, 51 kept their energy within 0.05 eV. The other four differed by 0.3 to 0.5 eV (20 to 35% of r²SCAN's mean gap), two each way, so a search can miss a lower form. In cells four times as large, relaxed again in r²SCAN at the lower cutoff and with no new search, 55 formation energies moved by 0.13 eV, and 39 levels by 0.12 (root mean squares; both about 9% of that gap). Those of charged added O, of two holes and of two trapped electrons moved by up to 0.5. At the same structures, 16 r²SCAN levels differed in VASP by 0.04 eV, and 47 formation energies by 0.08 (root mean squares; 3 and 6% of that gap). No energy or level of this defect in an amorphous film was compared with a measurement, so those and their trends with composition are unchecked."], "members": [{"member": "cell 1, site 157", "r²SCAN": -0.11, "HSE06": 0.12, "DD-PBE0": 0.11, "HISS": 0.06, "HSE06, relaxed": 0.12}, {"member": "cell 2, site 116", "r²SCAN": 0.92, "HSE06": 1.34, "DD-PBE0": 1.3, "HISS": 1.25, "HSE06, relaxed": 1.33}, {"member": "cell 3, site 116", "r²SCAN": 0.01, "HSE06": 0.25, "DD-PBE0": 0.23, "HISS": 0.16, "HSE06, relaxed": 0.26}, {"member": "cell 4, site 140", "r²SCAN": 0.3, "HSE06": 0.67, "DD-PBE0": 0.64, "HISS": 0.57, "HSE06, relaxed": 0.67}, {"member": "cell 5, site 94", "r²SCAN": 0.48, "HSE06": 0.8, "DD-PBE0": 0.76, "HISS": 0.64, "HSE06, relaxed": 0.8}, {"member": "cell 6, site 97", "r²SCAN": -0.13, "HSE06": 0.07, "DD-PBE0": 0.06, "HISS": 0.04, "HSE06, relaxed": 0.07}, {"member": "cell 7, site 113", "r²SCAN": 0.47, "HSE06": 0.81, "DD-PBE0": 0.78, "HISS": 0.73, "HSE06, relaxed": 0.81}, {"member": "cell 8, site 126", "r²SCAN": 0.3, "HSE06": 0.63, "DD-PBE0": 0.6, "HISS": 0.53, "HSE06, relaxed": 0.63}], "agreement": {"margin": 0.05, "all methods": {"on_each_member's_sign": {"agree": 5, "disagree": 2, "too_close_to_tell": 1}, "on_each_pair's_order": {"agree": 25, "disagree": 0, "too_close_to_tell": 3}}, "HSE06 against r²SCAN": {"on_each_member's_sign": {"agree": 5, "disagree": 2, "too_close_to_tell": 1}, "on_each_pair's_order": {"agree": 25, "disagree": 0, "too_close_to_tell": 3}, "mean_difference": 0.306, "mean_absolute_difference_as_percent_of_the_mean_size": 90.1, "mean_absolute_difference_in_changes_between_members_as_percent_of_their_mean_size": 21.8}, "DD-PBE0 against r²SCAN": {"on_each_member's_sign": {"agree": 5, "disagree": 2, "too_close_to_tell": 1}, "on_each_pair's_order": {"agree": 25, "disagree": 0, "too_close_to_tell": 3}, "mean_difference": 0.28, "mean_absolute_difference_as_percent_of_the_mean_size": 82.4, "mean_absolute_difference_in_changes_between_members_as_percent_of_their_mean_size": 19.0}, "HISS against r²SCAN": {"on_each_member's_sign": {"agree": 5, "disagree": 1, "too_close_to_tell": 2}, "on_each_pair's_order": {"agree": 25, "disagree": 0, "too_close_to_tell": 3}, "mean_difference": 0.217, "mean_absolute_difference_as_percent_of_the_mean_size": 64.0, "mean_absolute_difference_in_changes_between_members_as_percent_of_their_mean_size": 18.3}, "HSE06, relaxed against r²SCAN": {"on_each_member's_sign": {"agree": 5, "disagree": 2, "too_close_to_tell": 1}, "on_each_pair's_order": {"agree": 25, "disagree": 0, "too_close_to_tell": 3}, "mean_difference": 0.306, "mean_absolute_difference_as_percent_of_the_mean_size": 90.1, "mean_absolute_difference_in_changes_between_members_as_percent_of_their_mean_size": 21.0}}}]}